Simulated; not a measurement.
{"property": "segregation of a dopant, solute or vacancy to a planar fault", "host": "ZnO", "host_structure": "wurtzite", "fault": "I2 stacking fault on (0 0 0 1)", "guest": "Al on a site of Zn, at a charge of +1", "series": ["Guests on sites of Zn at the I2 stacking fault on (0 0 0 1) in wurtzite ZnO"], "definition": "A segregation energy is that of the cell with the guest at a site, less that with it at the reference, 12.7 Å from the fault's middle. A negative one means that the fault binds the guest. The cell has a uniform background of opposite charge, and no free carriers. The record is for this charge alone, which needn't be the stable one. The fault is polar: in r²SCAN an electron's potential energy steps by −0.168 eV across it, as the height rises towards the cation face. So a positive guest lies 0.168 eV higher anywhere above the fault, until free carriers screen the step. Its energies are shifted to count from the crystal on the other side, with the repeated cell's own field taken out. Every method takes r²SCAN's step, so they agree more than they otherwise would.", "method": "r²SCAN, with plane waves and PAW, in a fixed periodic cell of 240 sites, in which the faults lie 26 Å apart and the guest 11.2 Å from its images. The learned potential PET-MAD, which knows no charge, relaxed 24 starts, with the guest or its neighbours pushed off each site. r²SCAN relaxed every atom, from each ideal site, shaken and without symmetry. The plane waves faded out smoothly about a cutoff of 540 eV, with Gaussian smearing of 0.01 eV, and energies are taken to zero width. The k-mesh was 2×2×1, shifted off Γ. The DFT code's search for lower electronic states ran on each final structure, and included magnetic ones. HSE06 and PBEsol repeated the main sites as single points on r²SCAN's structures, at 510 and 510 eV. The structures were scaled by 0.999 for PBEsol, which brings the pure host to that functional's own volume. There is no spin–orbit coupling, and no vibration or temperature. Neighbours are listed out to 2.40 Å, or to 1.22 times the nearest one's distance if that is more.", "known_errors": "No segregation energy has been checked against a measurement. Wider or longer cells moved ten guests' energies by 0.003 eV (3%) on average, and at most by 0.019. A search with about three times the starts, and harder shakes, changed one of 32 cases drawn at random by over 0.01 eV: an interstitial H, by 0.08. None of those guests had a lone pair.", "segregation_energy_on_the_site_nearest_the_fault's_middle_eV": {"r2SCAN": 0.127, "HSE06": 0.129, "PBEsol": 0.122}, "agreement": "The methods agree on the sign. They span 0.007, or 6% of their mean size.", "lowest_site_near_the_fault": {"height_ang": -4.91, "segregation_energy_eV": {"r2SCAN": 0.003, "HSE06": -0.008, "PBEsol": 0.009}}, "sites": [{"height_ang": 0.32, "segregation_energy_eV": {"r2SCAN": 0.127, "HSE06": 0.129, "PBEsol": 0.122}, "r2SCAN": {"without_the_guest": {"stacking": "cubic", "neighbours_ang": "3 O at 1.972, 1 O at 1.982", "bader_charge_e": 1.28}, "neighbours_ang": "4 O at 1.792", "move_off_the_site_ang": 0.0, "bader_charge_e": 2.56, "gap_on_a_mesh_that_misses_the_band_edges_eV": 1.61}}, {"height_ang": -2.3, "segregation_energy_eV": {"r2SCAN": 0.032, "HSE06": 0.024, "PBEsol": 0.033}, "r2SCAN": {"without_the_guest": {"stacking": "cubic", "neighbours_ang": "3 O at 1.972, 1 O at 1.982", "bader_charge_e": 1.29}, "neighbours_ang": "4 O at 1.793", "move_off_the_site_ang": 0.01, "bader_charge_e": 2.56, "gap_on_a_mesh_that_misses_the_band_edges_eV": 1.65}}, {"height_ang": 2.93, "segregation_energy_eV": {"r2SCAN": 0.182}, "r2SCAN": {"without_the_guest": {"stacking": "hexagonal", "neighbours_ang": "3 O at 1.972, 1 O at 1.977", "bader_charge_e": 1.28}, "neighbours_ang": "4 O at 1.792", "move_off_the_site_ang": 0.01, "bader_charge_e": 2.56, "gap_on_a_mesh_that_misses_the_band_edges_eV": 1.59}}, {"height_ang": -4.91, "segregation_energy_eV": {"r2SCAN": 0.003, "HSE06": -0.008, "PBEsol": 0.009}, "r2SCAN": {"without_the_guest": {"stacking": "hexagonal", "neighbours_ang": "3 O at 1.971, 1 O at 1.977", "bader_charge_e": 1.29}, "neighbours_ang": "4 O at 1.792", "move_off_the_site_ang": 0.01, "bader_charge_e": 2.56, "gap_on_a_mesh_that_misses_the_band_edges_eV": 1.7}}, {"height_ang": 10.75, "segregation_energy_eV": {"r2SCAN": 0.168}, "r2SCAN": {"without_the_guest": {"stacking": "hexagonal", "neighbours_ang": "3 O at 1.971, 1 O at 1.977", "bader_charge_e": 1.29}, "neighbours_ang": "4 O at 1.792", "move_off_the_site_ang": 0.01, "bader_charge_e": 2.56, "gap_on_a_mesh_that_misses_the_band_edges_eV": 1.64}}, {"height_ang": -12.73, "role": "the reference", "stands_at_eV": 0.0, "r2SCAN": {"without_the_guest": {"stacking": "hexagonal", "neighbours_ang": "3 O at 1.971, 1 O at 1.977", "bader_charge_e": 1.29}, "neighbours_ang": "4 O at 1.792", "move_off_the_site_ang": 0.01, "bader_charge_e": 2.56, "gap_on_a_mesh_that_misses_the_band_edges_eV": 1.69}}], "clean_fault_r2SCAN": {"energy_mJ_per_m2": 68.4, "expansion_along_the_normal_ang": 0.025, "volume_for_each_site_ang3": 11.82}, "perfect_crystal_r2SCAN": {"space_group": "P6_3mc (186)", "unstrained_cell_to_which_the_indices_refer": {"a_ang": 3.236, "b_ang": 3.236, "c_ang": 5.212, "alpha": 90.0, "beta": 90.0, "gamma": 120.0}, "bulk_modulus_at_fixed_shape_and_sites_GPa": 150, "unstrained_gap_eV": 1.26}, "structures_r2SCAN": {"about": "The atoms are those nearest the guest, in Å from it, with z along the fault's normal.", "cell_ang": [[9.707, -5.604, 0.0], [0.0, 11.208, 0.0], [-1.618, -0.934, 26.083]], "at_a_height_of_0.32_ang": ["Al 0.000 0.000 0.000", "O -1.468 -0.848 -0.582", "O 0.001 0.000 1.792", "O 0.000 1.695 -0.582", "O 1.468 -0.848 -0.582", "Zn 1.626 0.939 2.604", "Zn 0.000 -1.877 2.604", "Zn -1.625 0.939 2.604", "Zn 0.000 1.856 -2.637", "Zn 1.607 -0.928 -2.637", "Zn -1.608 -0.928 -2.637", "Zn 1.624 2.797 -0.006", "Zn 3.234 0.008 -0.006", "Zn -1.610 -2.805 -0.005", "Zn 1.610 -2.805 -0.005", "Zn -3.234 0.008 -0.006", "Zn -1.624 2.797 -0.006"], "at_the_reference": ["Al 0.000 0.000 0.000", "O 0.000 0.000 1.792", "O -1.470 -0.849 -0.575", "O 1.470 -0.849 -0.575", "O 0.000 1.697 -0.575", "Zn 1.624 -0.937 2.606", "Zn -1.624 -0.937 2.606", "Zn 0.000 1.875 2.606", "Zn -1.614 -0.931 -2.623", "Zn 1.612 -0.931 -2.623", "Zn 0.000 1.863 -2.623", "O -0.001 0.000 -3.227", "Zn 1.627 2.798 -0.001", "Zn 3.236 0.010 -0.001", "Zn -1.610 -2.807 -0.001", "Zn 1.610 -2.807 -0.001", "Zn -3.236 0.010 -0.001", "Zn -1.627 2.798 -0.001"]}, "run_times": ["r²SCAN relaxation of the perfect crystal, in the DFT code (4 atoms): 13 s on 8 vCPUs (AMD EPYC).", "r²SCAN relaxation of a fault, with single points of it and of the perfect crystal, in the DFT code, 2 runs (20 to 36 atoms): 61 to 100 s each on 16 vCPUs (AMD EPYC).", "a search of a guest's sites and forms on the learned potential PET-MAD (240 atoms): 110 s on 16 vCPUs (Intel Xeon).", "r²SCAN runs of the wide cell without a guest, in the DFT code, 2 runs (240 atoms): 25 to 207 s each on 16 vCPUs (AMD EPYC).", "r²SCAN relaxation and single point of a guest at one site, in the DFT code, 6 runs (240 atoms): 414 to 835 s each on 16 vCPUs (AMD EPYC, Intel Xeon).", "HSE06 single points on r²SCAN's structures, in the DFT code (240 atoms): 4,597 s on 32 vCPUs (AMD EPYC 9755).", "PBEsol search for the perfect crystal's volume, in the DFT code (4 atoms): 4 s on 8 vCPUs (AMD EPYC).", "PBEsol single points on r²SCAN's structures, in the DFT code, 4 runs (240 atoms): 199 to 276 s each on 16 vCPUs (AMD EPYC, Intel Xeon)."]}